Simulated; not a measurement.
{"formula": "Ti5FeIr6", "space_group": "Immm", "property": "plasma frequency and Fermi velocity", "method": {"name": "r²SCAN", "program": "The DFT code and BoltzTraP2 26.3.1", "known_error": "In our tests on 28 metals, its plasma frequencies missed the measured ones by 13% in the median and were mostly too high, most of all in the magnets Fe and FeSn, at 1.7 and 2.6 times the measured."}, "notes": ["BoltzTraP2 interpolated the bands from 1319 irreducible k-points. The sums over the Fermi surface are at 300 K, without spin–orbit coupling. The plasma frequency is Drude's, unscreened. All electrons are taken to have one mean free path λ, which isn't calculated. Correlations that make electrons heavier are left out.", "These are the figures of the magnetic order that is given, and can change much with that order.", "The remaining notes are on the crystal's structure and ground state.", "r²SCAN can give a metal moments that are too large, or that the real one lacks, and can choose the wrong order."], "caution": "The crystal's structure or ground state is in some doubt; see the notes after the results.", "structure": {"cell": {"a": 4.137, "b": 6.918, "c": 12.262}, "sites": [["Ti", "2a", 0, 0, 0], ["Ti", "4i", 0, 0, 0.3576], ["Ti", "4j", 0.5, 0, 0.1816], ["Fe", "2d", 0.5, 0, 0.5], ["Ir", "4h", 0, 0.2783, 0.5], ["Ir", "8l", 0, 0.2345, 0.1676]], "relaxed_in": "r²SCAN", "starting_structure": "a guess, made by putting other elements into another crystal's structure, and relaxing or resizing it with learned potentials"}, "values": {"plasma_frequency_eV": 3.65, "rms_fermi_velocity_1e5_m_per_s": 4.07, "resistivity_times_mean_free_path_1e-16_ohm_m2": 16.8, "lowest_plasma_frequency_eV": 2.54, "highest_plasma_frequency_eV": 4.95, "resistivity_times_mean_free_path_along_best_axis_1e-16_ohm_m2": 9.01, "resistivity_times_mean_free_path_along_worst_axis_1e-16_ohm_m2": 43.8, "spin_polarisation_of_current_percent": 26}, "ground_state": {"method": "r²SCAN", "program": "dft", "energy_above_hull_meV_per_atom": 0, "magnetic_order": "ferromagnetic", "kind_of_order_is_decided_in_this_method": false}, "notes_on_the_results": {"notes": ["The plasma frequency is 4.95 eV along b, 3.01 along a and 2.54 along c, with a root mean square of 3.65.", "The resistivity times λ is 9.01 × 10⁻¹⁶ Ω m² along b, 22.4 along a and 43.8 along c, with a harmonic mean of 16.8.", "The mean plasma frequency is 2.90 eV for the majority spin and 2.22 eV for the minority spin, which add in squares. In these sums the two spins have 0.21 and 0.23 states per eV and atom, with root-mean-square velocities of 4.68 and 3.42 × 10⁵ m/s. With one relaxation time, the current's spin polarisation is 26%, in favour of the majority spin.", "The remaining notes are on the crystal's structure and ground state.", "The magnetic order is undecided, since the lowest states are too close to rank with confidence."]}, "run_times": {"this_property": ["r²SCAN single point with band energies, 10 runs (12 atoms, 480 k-points, spin-polarised): from 24 s (bands at 93 k-points) to 50 s (bands at 320 k-points) on 16 vCPUs (AMD EPYC), summing to 6.7 min.", "BoltzTraP2, band interpolation and Boltzmann transport, 4 runs (12 atoms): from 6 s (14 bands, 93 irreducible k-points) to 20 s (15 bands, 1,319 irreducible k-points) on 4 vCPUs (Intel Xeon), summing to 47 s.", "Together these used 1.8 vCPU-hours."]}}